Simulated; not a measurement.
{"series": "Substitutional Mg at the 1/2⟨110⟩ edge dislocation in fcc elements", "what_changes": "the host", "about": "These values are gathered from the members' own records, and the series may have further members that aren't given here. A pair of members is compared in the methods that have both. The methods disagree on it if two put it in opposite orders, each by more than any stated margin, and it's otherwise too close to tell if one is within that margin. Signs are counted likewise. A percentage is null where the mean size is within the margin. Agreement between methods doesn't show that they're right.", "quantities": [{"quantity": "the binding energy at the best place found, in eV (positive for attraction)", "methods_and_checks": ["Plane-wave PAW DFT, on periodic arrays of dislocations 1 to 4 nm apart. PBEsol relaxed the structures, or RPBE those of Fe, Co and Ni, and the other methods are single points. This kind of calculation narrowly missed its check against measurements. r²SCAN gave 9 of 13 bindings within a factor of 1.5 (median error 18%), while H in Al, N in Fe, O in Ta and Ag in Al were 36 to 70% too weak. Differences between like cases had 13 of 16 signs right, but a median error of 53%, where 50% was allowed. That covers only the hosts Al, Fe, Ni, Cu, Ag, Ta and W."], "members": [{"member": "Al", "PBEsol": 0.17, "r²SCAN": 0.22, "RPBE": 0.18}, {"member": "Ni"}, {"member": "Cu"}, {"member": "Rh"}, {"member": "Pd", "PBEsol": 0.13, "RPBE": 0.08}, {"member": "Ag", "PBEsol": 0.06, "r²SCAN": 0.05, "RPBE": 0.04}, {"member": "Ir"}, {"member": "Pt", "PBEsol": 0.16, "r²SCAN": 0.1, "RPBE": 0.14}, {"member": "Au", "PBEsol": 0.06, "r²SCAN": 0.06, "RPBE": 0.06}]}]}